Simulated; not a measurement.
{"material": "amorphous Si₆₃Al₂₁Ta₁₆ oxide", "family": "silicate, aluminate and oxynitride glasses", "design": {"Al": 21, "Mg": 0, "Sr": 0, "La": 0, "Y": 0, "Sc": 0, "Ta": 16, "Ti": 0, "nitrogen": 0}, "nominal_atomic_percent": {"Si": 21.18, "Al": 7.06, "Ta": 5.38, "O": 66.39}, "method": "One small cell of this glass, which a learned potential quenched from the melt. r²SCAN in the DFT code relaxed the atoms without spin, in a cell whose volume the potential had set, and HSE06 was run on the result. A gap lies between a cell's highest filled and lowest empty levels at Γ, so tail and defect states count. The formation energy is from the elements' crystals and O₂ and N₂ molecules, with no correction. The quench is many orders of magnitude faster than any real melt's, and the glass has no hydrogen or pores, so a deposited film may be denser or lighter. This composition may crystallise or unmix when it is really melted.", "check_against_measurements": "None of these values has been checked against measurements.", "atoms_in_the_cell": {"Al": 6, "O": 53, "Si": 17, "Ta": 4}, "shows_crystalline_order": false, "formation_energy_ev_per_atom": -2.917, "r2scan_gap_ev": 3.199, "hse06_gap_ev": 4.383, "relaxation": {"converged": true, "steps": 8, "energy_change_ev": -0.183, "largest_force_left_ev_per_angstrom": 0.042}, "structure_from_the_learned_potential": {"cubic_cell_side_angstrom": 10.708, "positions_angstrom": {"Al": [[7.966, 9.919, 4.782], [9.646, 3.636, 0.217], [2.16, 8.836, 5.615], [0.198, 9.679, 1.182], [10.539, 9.048, 6.602], [1.824, 1.112, 6.112]], "O": [[3.459, 1.196, 6.753], [5.817, 6.512, 4.025], [9.657, 4.219, 6.737], [2.073, 5.389, 1.883], [7.433, 4.788, 5.148], [0.466, 4.127, 3.971], [8.582, 2.265, 0.722], [5.187, 4.972, 8.869], [8.436, 3.63, 3.003], [2.65, 8.683, 8.711], [5.223, 3.977, 0.773], [1.613, 9.829, 0.079], [9.885, 8.967, 8.167], [0.538, 2.048, 6.843], [7.815, 8.308, 3.429], [8.032, 0.378, 3.432], [7.741, 10.645, 6.299], [10.269, 8.397, 2.357], [4.997, 4.95, 6.1], [1.101, 7.741, 6.578], [0.193, 5.98, 8.211], [7.786, 10.303, 8.92], [3.333, 2.934, 2.34], [8.378, 7.824, 10.004], [10.081, 3.652, 9.247], [3.633, 0.362, 9.196], [1.215, 10.17, 6.421], [0.66, 0.243, 2.301], [8.601, 1.894, 7.676], [4.994, 9.755, 7.365], [3.14, 6.0, 7.723], [4.17, 9.296, 0.238], [9.651, 9.924, 0.029], [1.655, 6.764, 10.317], [1.7, 9.255, 4.039], [3.748, 8.219, 5.635], [4.044, 6.17, 0.233], [5.519, 7.188, 7.273], [6.631, 6.086, 0.0], [2.874, 7.817, 1.889], [3.332, 10.441, 2.516], [8.331, 5.594, 8.647], [0.383, 3.293, 1.191], [9.068, 5.306, 0.438], [5.99, 2.034, 2.232], [9.526, 6.328, 4.082], [1.972, 1.236, 4.349], [9.257, 2.498, 5.114], [6.213, 8.85, 5.155], [9.521, 8.888, 5.055], [5.29, 4.088, 3.587], [5.974, 1.255, 7.927], [5.313, 8.687, 2.574]], "Si": [[9.73, 2.496, 6.667], [6.214, 8.012, 3.699], [4.485, 0.545, 7.8], [8.946, 9.271, 9.468], [3.903, 9.088, 1.826], [9.455, 7.9, 3.622], [4.928, 3.286, 2.224], [9.737, 4.867, 8.278], [8.157, 6.231, 10.168], [5.281, 5.267, 10.481], [2.632, 6.566, 0.895], [4.756, 5.747, 7.498], [5.892, 5.044, 4.741], [1.884, 10.689, 3.306], [5.107, 8.504, 6.405], [2.955, 9.769, 9.931], [7.504, 0.657, 7.71]], "Ta": [[7.861, 1.938, 2.383], [1.751, 7.03, 8.378], [9.233, 4.421, 4.538], [1.563, 3.711, 2.504]]}}, "structure_relaxed_by_dft": {"cubic_cell_side_angstrom": 10.708, "positions_angstrom": {"Al": [[7.959, 9.911, 4.797], [9.607, 3.598, 0.196], [2.145, 8.835, 5.613], [0.205, 9.714, 1.178], [10.534, 9.069, 6.627], [1.837, 1.118, 6.139]], "O": [[3.487, 1.18, 6.759], [5.794, 6.544, 4.055], [9.646, 4.228, 6.75], [2.025, 5.388, 1.832], [7.416, 4.778, 5.079], [0.421, 4.104, 3.893], [8.58, 2.207, 0.75], [5.214, 4.977, 8.832], [8.456, 3.574, 3.028], [2.698, 8.66, 8.728], [5.235, 4.002, 0.749], [1.651, 9.792, 0.105], [9.902, 8.955, 8.202], [0.55, 2.062, 6.853], [7.815, 8.308, 3.408], [8.048, 0.385, 3.455], [7.784, 10.639, 6.32], [10.262, 8.4, 2.354], [4.993, 4.938, 6.086], [1.091, 7.74, 6.587], [0.233, 5.926, 8.256], [7.782, 10.282, 8.936], [3.318, 2.959, 2.295], [8.43, 7.819, 10.06], [10.028, 3.623, 9.222], [3.652, 0.349, 9.2], [1.22, 10.174, 6.434], [0.659, 0.269, 2.306], [8.618, 1.862, 7.706], [5.057, 9.766, 7.377], [3.163, 6.017, 7.715], [4.201, 9.288, 0.249], [9.652, 9.971, 0.035], [1.617, 6.812, 10.312], [1.65, 9.234, 4.043], [3.754, 8.28, 5.641], [3.999, 6.153, 0.172], [5.541, 7.189, 7.232], [6.611, 6.121, 10.684], [2.891, 7.788, 1.892], [3.304, 10.407, 2.528], [8.335, 5.629, 8.644], [0.375, 3.256, 1.151], [9.021, 5.257, 0.422], [5.97, 2.061, 2.237], [9.525, 6.329, 4.105], [1.968, 1.21, 4.372], [9.256, 2.519, 5.166], [6.235, 8.876, 5.141], [9.517, 8.892, 5.057], [5.274, 4.134, 3.538], [5.991, 1.273, 7.939], [5.308, 8.687, 2.578]], "Si": [[9.741, 2.493, 6.725], [6.222, 8.026, 3.693], [4.511, 0.544, 7.815], [8.955, 9.273, 9.498], [3.897, 9.081, 1.827], [9.467, 7.894, 3.624], [4.901, 3.31, 2.184], [9.727, 4.882, 8.29], [8.15, 6.238, 10.175], [5.273, 5.285, 10.448], [2.606, 6.582, 0.859], [4.778, 5.76, 7.476], [5.869, 5.063, 4.715], [1.863, 10.673, 3.328], [5.123, 8.532, 6.4], [2.986, 9.763, 9.946], [7.508, 0.642, 7.739]], "Ta": [[7.834, 1.918, 2.398], [1.759, 7.043, 8.366], [9.235, 4.39, 4.577], [1.532, 3.714, 2.444]]}}, "run_times": ["a learned potential's quench at 7 K/ps in LAMMPS, 4 melts to a run, 4 runs (401 to 402 atoms): 3,712 to 3,845 s each on 4 vCPUs (AMD EPYC).", "a learned potential's quench of 6 small cells in LAMMPS (80 atoms): 213 s on 4 vCPUs (AMD EPYC).", "r²SCAN relaxation, 6 runs (80 to 81 atoms): 29 to 104 s each on 16 vCPUs (AMD EPYC, Intel Xeon).", "r²SCAN single point, 6 runs (80 to 81 atoms): 7 to 15 s each on 16 vCPUs (AMD EPYC, Intel Xeon).", "HSE06 single point, 6 runs (80 to 81 atoms): 13 to 20 s each on 16 vCPUs (AMD EPYC, Intel Xeon)."]}